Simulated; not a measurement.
{"material": "P2₁/c ZnAs₂(100) on I4₁/a BaWO₄(001)", "family": "junctions of semiconductors and insulators", "design": {"substrate": "BaWO4", "film": "ZnAs2", "fit": 1}, "method": "One abrupt interface between two stoichiometric slabs in vacuum, at 0 K, with the film strained to the substrate. Indices are on the axes of each space group's standard setting. Each crystal was relaxed beforehand in r²SCAN+rVV10 in VASP. The learned potential PET-MAD ranked its faces and endings, and with D3 chose the arrangement, and but for magnetic metals and some other magnets set the film's thinning and inner displacements and each slab's far face, which DFT holds as they are. r²SCAN+rVV10 in our DFT code (PAW, 480 eV, dipole correction) relaxed up to 6 Å on each side of the interface, and the same atoms of each slab alone, for up to three pairs of endings. The values are those of the pair with the highest work of separation less the cost of its two cuts, which is the potential's less what the bare slabs gain in DFT. Band edges are those of the unstrained bulk crystals in HSE06, plus any spin–orbit shift from r²SCAN in VASP, lined up by the atoms' potentials in each slab's middle, and followed to the interface along any field there.", "check_against_measurements": {"summary": "The valence offsets were compared with published measurements on 103 pairs, whatever face was measured, and the conduction offsets on 40, many of them derived from measured gaps. They were 0.91 and 0.93 eV off (root mean square). Half of the valence offsets were within 0.38 eV, but 19 missed by over 1 eV, and the worst by 3.9 eV. Sorted afterwards, those with a face that is said to be made neutral by a partly filled plane, or with a warning of a field, did no better than predicting no change, and those with a gap of over 6 eV were about 1.2 eV off. The work and the dipole are unchecked. About a fifth of the library was added after this comparison: most of its magnets, ordered alloys and semimetals, every crystal of over 24 atoms, and those with Pr, Nd or a noble gas.", "properties": {"valence offset": {"bar": "missed, with a mean error in a change of 0.92 eV, against a bar of 0.35 and 1.76 for predicting no change", "least_change_taken_as_resolved": "0.95 eV"}, "conduction offset": {"bar": "missed, with a mean error in a change of 0.70 eV, against a bar of 0.35 and 1.42 for predicting no change", "least_change_taken_as_resolved": "0.95 eV"}}}, "known_limit": "Our DFT code often warns that a k-mesh, which is shifted off Γ, lacks the crystal's symmetry. For 107 bulk crystals with that warning, the HSE06 gaps were within 0.1 eV of VASP's. Its effect on the slabs is untested.", "warnings": ["Nothing tests how far the two crystals would react in time, or whether this interface could be grown. Other faces, endings or oxygen contents can give very different values."], "substrate": {"formula": "BaWO4", "space_group": "I4_1/a", "lattice_lengths_A": [5.609, 5.609, 12.56], "face": "(001)", "cells_in_the_ending": 1, "outer_planes_before_relaxing": "O₂, BaW at 1.0 Å, O₂ at 2.0 Å", "on_the_relaxed_bare_face": "each element's outermost atom lies at a depth of 0.0 Å for O, 0.9 Å for Ba and 1.0 Å for W", "hse06_gap_eV": 6.22, "r2scan_rvv10_gap_without_spin_orbit_coupling_eV": 5.19, "spin_orbit_coupling_included": true, "bare_ionisation_energy_eV": 8.03, "bare_electron_affinity_eV": 1.81}, "film": {"formula": "ZnAs2", "space_group": "P2_1/c", "lattice_lengths_A": [9.262, 7.651, 7.978], "face": "(100)", "cells_in_the_ending": 1, "outer_planes_before_relaxing": "Zn₂As₂, As₄ at 1.3 Å, Zn₂As₂ at 2.8 Å", "on_the_relaxed_bare_face": "each element's outermost atom lies at a depth of 0.0 Å for As and 0.5 Å for Zn", "note": "The lattice lengths are the unstrained crystal's, and the bare levels the strained film's.", "hse06_gap_eV": 0.88, "r2scan_rvv10_gap_without_spin_orbit_coupling_eV": 0.49, "spin_orbit_coupling_included": true, "bare_ionisation_energy_eV": 4.62, "bare_electron_affinity_eV": 3.74}, "fit": "1 cell of ZnAs₂(100) on 2 of BaWO₄(001), with [001] along [110], in 62.9 Å² and 144 atoms; the film is strained by +3.7% and −0.6% in the plane and −1.3% along its normal", "values": {"valence_offset_eV": 4.54, "conduction_offset_eV": -0.8, "work_of_separation_J_per_m2": 0.5, "shortest_distance_across_A": 2.13, "interface_dipole_eV": 1.13, "alignment": "straddling (type I), with the lower conduction edge in ZnAs₂ and the higher valence edge in ZnAs₂"}, "standard_errors": {}, "definitions": {"valence_offset_eV": "The film's valence edge less the substrate's.", "conduction_offset_eV": "The film's conduction edge less the substrate's.", "work_of_separation_J_per_m2": "The energy to part the interface into two relaxed slabs, with the film still strained.", "shortest_distance_across_A": "The shortest distance between an atom of the substrate and one of the film.", "interface_dipole_eV": "How far joining raises the film's levels against the substrate's, from where a common vacuum level puts them."}, "search": ["the learned potential PET-MAD, with D3's dispersion, relaxed 32 placings, and has a work of separation of 0.58 J/m² for this one", "BaWO₄ ends, before relaxing and in one cell of its face, in O₂, BaW at 1.0 Å, O₂ at 2.0 Å", "ZnAs₂ ends, before relaxing and in one cell of its face, in Zn₂As₂, As₄ at 1.3 Å, Zn₂As₂ at 2.8 Å"], "other_endings": [], "bonding": "shortest distance across 2.13 Å (Zn–O, the film's atom first); contacts within 1.17 times their covalent radii and 0.7 Å of both atoms' shortest: Zn–O 3.2 per nm² at 2.13 Å, As–Ba 3.2 per nm² at 3.20–3.35 Å", "structure": {"cell_A": [[5.609, 5.609, 0.0], [-5.609, 5.609, 0.0], [0.0, 0.0, 57.6]], "symbols": "O O Ba W O O O O Ba W O O O O Ba W O O O O Ba W O O O O Ba W O O O O Ba W O O O O Ba W O O O O Ba W O O O O Ba W O O O O Ba W O O O O Ba W O O O O Ba W O O Zn Zn As As As As As As Zn Zn As As As As Zn Zn As As As As As As Zn Zn Zn Zn As As As As As As Zn Zn As As As As Zn Zn As As As As As As Zn Zn Zn Zn As As As As As As Zn Zn As As As As Zn Zn As As As As As As Zn Zn", "substrate_atoms": 72, "positions_from_the_learned_potential_A": [[1.21, 3.6, 6.51], [-1.22, 7.62, 6.51], [-2.8, 5.61, 7.43], [-0.0, 2.8, 7.52], [-0.81, 9.71, 8.46], [0.81, 1.49, 8.45], [-2.08, 7.12, 9.59], [2.08, 4.1, 9.58], [-5.61, 5.61, 10.57], [-2.8, 8.41, 10.57], [1.51, 2.09, 11.57], [-1.51, 9.13, 11.57], [-1.51, 6.33, 12.71], [1.51, 4.89, 12.71], [0.0, 2.8, 13.71], [-2.8, 5.61, 13.71], [-3.52, 6.9, 14.71], [3.52, 4.31, 14.71], [0.72, 4.31, 15.85], [-0.72, 6.9, 15.85], [2.8, 2.8, 16.85], [0.0, 0.0, 16.85], [4.31, 4.89, 17.85], [-4.31, 6.33, 17.85], [1.3, 3.52, 18.99], [-1.3, 7.7, 18.99], [-2.81, 5.59, 19.94], [-0.0, 2.82, 19.97], [-0.73, 9.71, 20.98], [0.68, 1.52, 21.01], [-2.1, 6.96, 22.14], [2.1, 4.05, 22.19], [0.02, 0.04, 23.09], [-2.68, 8.36, 23.09], [1.82, 2.11, 24.36], [-1.26, 9.01, 23.9], [1.21, 9.21, 6.51], [-1.22, 2.01, 6.51], [2.81, 5.61, 7.43], [-0.0, 8.41, 7.52], [-0.81, 4.11, 8.46], [0.81, 7.1, 8.45], [3.53, 7.12, 9.59], [-3.53, 4.1, 9.58], [0.0, 5.61, 10.57], [2.81, 8.41, 10.57], [1.51, 7.7, 11.57], [-1.51, 3.52, 11.57], [4.1, 6.33, 12.71], [-4.1, 4.89, 12.71], [0.0, 8.41, 13.71], [2.8, 5.61, 13.71], [2.09, 6.9, 14.71], [-2.09, 4.31, 14.71], [0.72, 9.92, 15.85], [-0.72, 1.3, 15.85], [-2.8, 2.8, 16.85], [0.0, 5.61, 16.85], [-1.3, 4.89, 17.85], [1.3, 6.33, 17.85], [1.3, 9.13, 18.99], [-1.3, 2.09, 18.99], [2.8, 5.61, 19.96], [-0.01, 8.42, 19.97], [-0.71, 4.1, 20.99], [0.7, 7.13, 20.99], [3.29, 6.94, 22.39], [-3.49, 4.12, 22.22], [0.11, 5.63, 23.13], [-2.75, 2.85, 23.23], [1.66, 8.06, 24.51], [-1.27, 3.47, 23.96], [-0.37, 2.1, 50.52], [1.25, 6.08, 50.53], [2.91, 4.4, 51.09], [-2.05, 3.74, 51.09], [4.57, 5.51, 49.66], [-0.94, 5.41, 49.66], [1.8, 2.78, 49.61], [1.93, 8.25, 49.61], [-2.36, 6.88, 48.29], [0.42, 9.69, 48.29], [3.28, 6.87, 48.05], [0.41, 4.12, 48.05], [-3.8, 5.51, 46.95], [-0.94, 8.26, 46.94], [1.83, 5.51, 46.7], [-0.95, 2.68, 46.68], [3.32, 4.01, 45.39], [-2.44, 4.2, 45.39], [0.49, 1.19, 45.35], [0.38, 6.95, 45.35], [-3.32, 7.86, 44.05], [1.41, 8.75, 44.05], [-0.4, 10.5, 44.03], [-1.54, 6.07, 44.03], [1.28, 3.28, 42.07], [2.41, 7.71, 42.07], [4.2, 5.93, 42.05], [-0.53, 5.03, 42.04], [0.38, 1.38, 40.74], [0.49, 6.83, 40.74], [3.17, 4.17, 40.7], [-2.3, 3.98, 40.7], [-0.96, 8.29, 39.35], [-3.78, 5.49, 39.37], [-0.94, 2.66, 39.16], [1.81, 5.51, 39.17], [-2.4, 6.91, 38.01], [0.47, 9.68, 38.0], [3.23, 6.9, 37.82], [0.45, 4.09, 37.8], [4.72, 5.42, 36.47], [-1.03, 5.6, 36.47], [1.9, 2.59, 36.42], [1.78, 8.35, 36.43], [-1.92, 9.26, 35.12], [-2.8, 4.55, 35.12], [-4.61, 6.29, 35.1], [-0.14, 7.48, 35.1], [2.68, 4.69, 33.14], [-1.79, 3.5, 33.14], [-0.01, 1.73, 33.12], [0.87, 6.44, 33.12], [1.79, 2.78, 31.81], [1.9, 8.24, 31.81], [4.57, 5.57, 31.77], [-0.9, 5.38, 31.78], [0.43, 9.68, 30.46], [-2.38, 6.89, 30.49], [0.47, 4.08, 30.22], [3.23, 6.93, 30.23], [-1.06, 8.36, 29.14], [-3.69, 5.4, 29.14], [-0.96, 2.71, 28.86], [1.85, 5.51, 28.85], [0.55, 1.17, 27.66], [0.33, 7.03, 27.63], [3.27, 4.02, 27.49], [-2.41, 4.13, 27.48], [5.06, 5.16, 26.25], [-1.31, 5.93, 26.22], [-3.16, 7.56, 26.31], [1.14, 8.92, 26.27]], "relaxed_positions_A": [[1.21, 3.6, 6.51], [-1.22, 7.62, 6.51], [-2.8, 5.61, 7.43], [-0.0, 2.8, 7.52], [-0.81, 9.71, 8.46], [0.81, 1.49, 8.45], [-2.08, 7.12, 9.59], [2.08, 4.1, 9.58], [-5.61, 5.61, 10.57], [-2.8, 8.41, 10.57], [1.51, 2.09, 11.57], [-1.51, 9.13, 11.57], [-1.51, 6.33, 12.71], [1.51, 4.89, 12.71], [0.0, 2.8, 13.71], [-2.8, 5.61, 13.71], [-3.52, 6.9, 14.71], [3.52, 4.31, 14.71], [0.72, 4.31, 15.85], [-0.72, 6.9, 15.85], [2.8, 2.8, 16.85], [0.0, 0.0, 16.85], [4.31, 4.89, 17.85], [-4.31, 6.33, 17.85], [1.3, 3.52, 18.99], [-1.3, 7.7, 18.99], [-2.8, 5.58, 19.98], [0.0, 2.81, 19.99], [-0.72, 9.71, 20.98], [0.69, 1.51, 21.0], [-2.06, 6.97, 22.11], [2.07, 4.03, 22.12], [0.06, 0.05, 23.14], [-2.68, 8.36, 23.05], [1.8, 2.12, 24.3], [-1.31, 9.07, 23.86], [1.21, 9.21, 6.51], [-1.22, 2.01, 6.51], [2.81, 5.61, 7.43], [-0.0, 8.41, 7.52], [-0.81, 4.11, 8.46], [0.81, 7.1, 8.45], [3.53, 7.12, 9.59], [-3.53, 4.1, 9.58], [0.0, 5.61, 10.57], [2.81, 8.41, 10.57], [1.51, 7.7, 11.57], [-1.51, 3.52, 11.57], [4.1, 6.33, 12.71], [-4.1, 4.89, 12.71], [0.0, 8.41, 13.71], [2.8, 5.61, 13.71], [2.09, 6.9, 14.71], [-2.09, 4.31, 14.71], [0.72, 9.92, 15.85], [-0.72, 1.3, 15.85], [-2.8, 2.8, 16.85], [0.0, 5.61, 16.85], [-1.3, 4.89, 17.85], [1.3, 6.33, 17.85], [1.3, 9.13, 18.99], [-1.3, 2.09, 18.99], [2.8, 5.61, 20.01], [-0.0, 8.41, 19.99], [-0.71, 4.09, 20.99], [0.7, 7.13, 21.0], [3.35, 6.95, 22.32], [-3.51, 4.1, 22.15], [0.13, 5.62, 23.19], [-2.76, 2.84, 23.18], [1.64, 8.02, 24.43], [-1.32, 3.49, 23.93], [-0.42, 2.09, 50.54], [1.2, 6.07, 50.54], [2.86, 4.39, 51.11], [-2.1, 3.73, 51.1], [4.52, 5.5, 49.68], [-0.99, 5.4, 49.68], [1.75, 2.77, 49.63], [1.88, 8.24, 49.63], [-2.41, 6.87, 48.31], [0.38, 9.69, 48.31], [3.23, 6.86, 48.07], [0.36, 4.11, 48.07], [-3.85, 5.5, 46.97], [-0.99, 8.25, 46.95], [1.78, 5.5, 46.72], [-1.0, 2.67, 46.7], [3.27, 4.01, 45.41], [-2.48, 4.19, 45.41], [0.44, 1.18, 45.37], [0.33, 6.94, 45.37], [-3.37, 7.85, 44.07], [1.36, 8.74, 44.07], [-0.45, 10.49, 44.04], [-1.59, 6.07, 44.04], [1.23, 3.27, 42.08], [2.36, 7.7, 42.09], [4.15, 5.92, 42.06], [-0.58, 5.02, 42.06], [0.34, 1.37, 40.76], [0.44, 6.83, 40.76], [3.12, 4.16, 40.72], [-2.35, 3.97, 40.72], [-1.01, 8.29, 39.36], [-3.83, 5.48, 39.39], [-0.99, 2.66, 39.18], [1.76, 5.5, 39.19], [-2.44, 6.9, 38.03], [0.42, 9.67, 38.02], [3.18, 6.89, 37.84], [0.4, 4.08, 37.82], [4.68, 5.41, 36.49], [-1.08, 5.59, 36.48], [1.85, 2.59, 36.44], [1.73, 8.35, 36.44], [-1.96, 9.25, 35.14], [-2.85, 4.54, 35.14], [-4.65, 6.29, 35.12], [-0.18, 7.47, 35.12], [2.63, 4.68, 33.16], [-1.84, 3.49, 33.16], [-0.06, 1.72, 33.14], [0.82, 6.43, 33.14], [1.74, 2.77, 31.83], [1.85, 8.23, 31.83], [4.52, 5.56, 31.79], [-0.95, 5.37, 31.8], [0.39, 9.69, 30.45], [-2.42, 6.88, 30.47], [0.42, 4.07, 30.25], [3.17, 6.92, 30.26], [-1.09, 8.35, 29.11], [-3.73, 5.4, 29.1], [-1.02, 2.7, 28.9], [1.8, 5.5, 28.89], [0.49, 1.17, 27.64], [0.27, 7.0, 27.61], [3.23, 4.02, 27.48], [-2.45, 4.13, 27.45], [5.0, 5.15, 26.23], [-1.36, 5.92, 26.18], [-3.19, 7.57, 26.32], [1.1, 8.91, 26.28]], "largest_force_eV_per_A": 0.055}, "run_times": ["structure search with the learned potential PET-MAD and D3 (144 atoms): 326 s on 16 vCPUs (AMD EPYC).", "r²SCAN+rVV10 potentials and edges of a bulk crystal in our DFT code, 2 runs (12 to 24 atoms): 6 to 14 s each on 16 vCPUs (AMD EPYC).", "HSE06 band edges of a bulk crystal in our DFT code (12 atoms): 25 s on 16 vCPUs (Intel Xeon).", "HSE06 band edges of a bulk crystal in our DFT code (24 atoms): 10 s on 60 vCPUs (AMD EPYC).", "r²SCAN+rVV10 relaxation of a slab in our DFT code, 3 runs (72 to 144 atoms): 45 to 407 s each on 16 vCPUs (Intel Xeon).", "r²SCAN+rVV10 single point of a slab in our DFT code, 3 runs (72 to 144 atoms): 29 to 407 s each on 16 vCPUs (AMD EPYC, Intel Xeon)."]}